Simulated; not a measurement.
{"title": "N (adatom) + Si (top layer) → N (top layer) + Si (adatom), on Si(001)-2×1, strained by +3.0% in its plane", "sort": "incorporation of an adatom", "process": "epitaxy on Si from the vapour, or its doping, pretreatment or contamination", "equation": "N (adatom) + Si (top layer) → N (top layer) + Si (adatom)", "surface": "Si(001)-2×1, strained by +3.0% in its plane: rows of dimers, eight to a cell. It is clean.", "series": [{"series": "incorporation of an adatom, as the dopant changes (crystal: Si; face: (001)-2×1; cover: none; strain: strained by +3.0% in its plane)", "what_changes": "the dopant", "here": "N"}, {"series": "incorporation of an adatom, as the strain changes (dopant: N; crystal: Si; face: (001)-2×1; cover: none)", "what_changes": "the strain", "here": "strained by +3.0% in its plane"}], "method": {"slab": "The slab has 7 atomic layers, and was built, before its strain, at the bulk's r²SCAN+rVV10 lattice constants. Its lowest two layers are held, as is the underside's ending of H. The top's reconstruction and cover were chosen, and weren't tested against others. For this record DFT relaxed all but the 64 held atoms of the slab's 145 (Si₁₁₂NH₃₂), in a periodic cell of 15.84 by 15.84 Å at 90° (2.51 nm²) that is 22.5 Å high.", "dft": "Plane-wave PAW DFT in our DFT code, with a cutoff of 510 eV (around which the plane waves fade out), the single k-point (0.25, 0.25), Gaussian smearing of 0.02 eV and a dipole correction. Structures were converged on r²SCAN+rVV10's own forces, to 0.03 eV/Å unless a doubt says otherwise, by our optimiser, in which a learned potential only chooses the next point. Each energy is then a single point with a search for lower electronic states, magnetic ones included. The values in HSE06-D3(BJ), rev-vdW-DF2 and RPBE are such single points on r²SCAN+rVV10's structures, and not those methods' own minima or saddles. RPBE has no dispersion term, so can put a state that dispersion binds, as it does a large adsorbed molecule, far too high.", "search": "Where a state's sites or forms were searched, that was done with the potential PET-MAD (PET-MAD-S 1.6, learned from r²SCAN without spin), with D3(BJ) added. DFT relaxed the lowest few, and its lowest is given, passing over any that were seen to have split or swapped atoms. A lower form may exist.", "warnings": "The optimiser's points go through the program's interface for dynamics, which can warn of a trajectory's energy whenever the search jumps to an unrelated structure. A real change of electronic state at a given structure shows against its single point, and is then listed as a doubt."}, "known_errors": ["This sort of energy hasn't been checked against measurements.", "On our structures, mostly of non-metals, VASP's single points repeated 133 of r²SCAN+rVV10's barriers to 0.008 eV on average (1% of their mean size), and 159 reaction energies to 0.012 eV (1%). A finer k-mesh moved such values by under 0.01 eV on average (under 1%), and by 0.17 eV at most.", "Energies are electronic ones, extrapolated to no smearing, with no zero-point, thermal or entropy terms and no spin–orbit coupling. They hold for this slab and coverage, and the slab's size wasn't varied for this case."], "doubts": ["Some of these results are doubtful; see the notes after them."], "values": [{"quantity": "incorporation energy", "definition": "The change in energy as an adatom of N and one Si atom of the top layer swap roles, which is negative where that is favoured. Each adatom is in the lowest place that was found near the site, other than those in which it enters the lattice, which can be lower. No path between the two was calculated.", "eV": {"r²SCAN+rVV10": 0.15, "HSE06-D3(BJ)": 0.28, "rev-vdW-DF2": 0.25, "RPBE": 0.26}, "agreement": "The slab's 3 methods with dispersion agree on the sign, and span 0.13 eV, or 87% of r²SCAN+rVV10's value. RPBE, without dispersion, has the same sign as r²SCAN+rVV10."}], "notes": ["HSE06-D3(BJ)'s values are less sure, since the program warned of the state “N as an adatom” and the state “N in the top layer, and the Si atom that it displaced as an adatom nearby” (dispersion reference change, gap may close).", "rev-vdW-DF2's values are less sure, since the program warned of the state “N in the top layer, and the Si atom that it displaced as an adatom nearby” (unconfirmed state).", "In rev-vdW-DF2 the atoms' moments differ much from r²SCAN+rVV10's in the state “N in the top layer, and the Si atom that it displaced as an adatom nearby”."], "states": {"about": "All of these are r²SCAN+rVV10's, unless a key names another method. An atom's number is its place in the cell, and a bonded neighbour is any atom within about 1.3 times the sum of the covalent radii, which at a saddle can be a mere contact. Bader's charges are left out where their basins were doubtful, and on a slab with covalent bonds between like atoms, where their signs can mislead. Löwdin's are on another scale, and are too positive by the electrons that their orbitals miss, as their mean shows. Atoms' moments are Hirshfeld's. A slab's gap and edges are those of the whole thin slab at its k-points, surface states and underside included, so they aren't the material's own. Those points omit Γ, so they can overstate even the slab's gap, and serve only to compare states. The dipole is the whole cell's, and is positive where its positive end is on top.", "each": [{"state": "N as an adatom", "formula": "Si₁₁₂NH₃₂", "forms_relaxed_by_dft": 3, "bonded_neighbours_Å": {"N145": "Si12 1.63, Si11 1.65", "Si11": "N145 1.65, Si27 2.35, Si23 2.35"}, "loewdin_charges_e": {"N145": -0.89, "Si11": 0.74, "mean of all atoms": 0.04}, "moments_muB": {"cell": 1.0, "Si2": 0.44, "Si1": -0.32, "Si3": 0.2, "Si8": 0.16}, "gap_eV": {"r²SCAN+rVV10": 0.2, "HSE06-D3(BJ)": 0.31}, "band_edges_from_the_vacuum_eV": {"r²SCAN+rVV10": {"highest_filled": -4.91, "lowest_empty": -4.71}, "HSE06-D3(BJ)": {"highest_filled": -4.88, "lowest_empty": -4.57}}, "dipole_e_Å": -0.29, "positions_Å": "Si11 8.45 7.92 14.55; Si12 11.27 7.92 14.59; Si23 7.95 5.82 13.62; Si27 7.95 10.02 13.62; N145 9.86 7.92 15.42"}, {"state": "N in the top layer, and the Si atom that it displaced as an adatom nearby", "formula": "Si₁₁₂NH₃₂", "forms_relaxed_by_dft": 8, "bonded_neighbours_Å": {"Si145": "Si12 2.35, Si28 2.39, Si16 2.41", "N11": "Si12 1.82, Si27 1.83, Si23 1.83"}, "loewdin_charges_e": {"Si145": -0.04, "N11": -0.87, "mean of all atoms": 0.04}, "moments_muB": {"cell": 1.0, "Si15": 0.54, "Si13": -0.43, "Si8": 0.36, "Si7": -0.34}, "gap_eV": {"r²SCAN+rVV10": 0.42, "HSE06-D3(BJ)": 0.65}, "band_edges_from_the_vacuum_eV": {"r²SCAN+rVV10": {"highest_filled": -5.04, "lowest_empty": -4.63}, "HSE06-D3(BJ)": {"highest_filled": -5.13, "lowest_empty": -4.48}}, "dipole_e_Å": -0.17, "positions_Å": "N11 8.70 7.94 14.14; Si12 10.47 8.06 14.57; Si16 10.95 11.64 14.74; Si23 8.14 6.30 13.54; Si27 8.12 9.55 13.52; Si28 11.81 9.84 13.40; Si145 11.75 9.62 15.77"}]}, "notes_on_the_results": {"doubts": ["In at least one state a bare dimer is flat, with opposed spins, where the clean face's are buckled. ", "The program warned of the electronic state or energy of the state “N in the top layer, and the Si atom that it displaced as an adatom nearby” (unconfirmed state)."]}, "run_times": ["relaxations with the learned potential PET-MAD and D3(BJ), 2 runs (145 atoms): 352 to 595 s each on 8 vCPUs (AMD EPYC).", "r²SCAN+rVV10 relaxation in our DFT code, with the learned potential PET-MAD choosing the steps, 11 runs (145 atoms): 965 to 3,192 s each on 16 vCPUs (AMD EPYC, Intel Xeon).", "r²SCAN+rVV10 single point in our DFT code, with a search for lower electronic states, 11 runs (145 atoms): 281 to 1,054 s each on 16 vCPUs (AMD EPYC, Intel Xeon, Intel Xeon 6975P-C, Intel Xeon Platinum 8259CL).", "rev-vdW-DF2 single point in our DFT code, with a search for lower electronic states, 2 runs (145 atoms): 312 to 353 s each on 16 vCPUs (AMD EPYC, Intel Xeon).", "RPBE single point in our DFT code, with a search for lower electronic states, 2 runs (145 atoms): 182 to 303 s each on 16 vCPUs (AMD EPYC, Intel Xeon).", "HSE06-D3(BJ) single point in our DFT code, with a search for lower electronic states, 2 runs (145 atoms): 657 to 1,305 s each on 16 vCPUs (AMD EPYC, Intel Xeon)."]}